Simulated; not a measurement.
{"formula": "RbS2AtO8", "space_group": "C2/m", "property": "Bader charges", "method": {"name": "r²SCAN, with Bader's analysis of the density", "program": "our DFT code", "known_error": "In our tests on over 100 crystals, our DFT code's and VASP's mean charges of an element differed by 0.01 e in the median, and by about 0.3 e at most, in perchlorates, where our DFT code's match a calculation with all the electrons."}, "notes": ["Sites are numbered by element in the order of the structure's list, and are given only where an element's atoms differ by 0.05 e or more.", "A Bader charge is not an oxidation state: in a salt it's usually smaller, and in an alloy it also counts how the atoms share the space.", "Our own script averages the atoms' charges, and gives any maximum of the density on a bond between two like atoms of a non-metal or metalloid to those atoms.", "The values leave out spin–orbit coupling.", "The remaining notes are on the crystal's structure and ground state.", "Nearly all the compounds of At from which the hull is built are copies of like elements' compounds, so a missing competing phase is likelier than usual.", "Spin–orbit coupling, left out unless a result names it, is strong in At. In our r²SCAN tests it raised four astatides' formation energies by 0.2 eV per At atom, lowered KAtF₄'s by as much, and narrowed the astatides' gaps by up to 0.9 eV.", "The gap in r²SCAN is typically 20 to 30% too narrow, by our tests."], "structure": {"cell": {"a": 10.663, "b": 5.294, "c": 8.828, "beta": 120.48}, "sites": [["Rb", "2a", 0, 0, 0], ["S", "4i", 0.4078, 0, 0.2316], ["At", "2c", 0, 0, 0.5], ["O", "4i", 0.2974, 0, 0.2801], ["O", "4i", 0.3612, 0, 0.0471], ["O", "8j", 0.0102, 0.2728, 0.3162]], "relaxed_in": "r²SCAN", "starting_structure": "a guess, made by putting other elements into another crystal's structure, with its cell estimated from like compounds, by learned potentials and a fit to DFT's volumes"}, "values": {"mean_charges_e": {"Rb": 0.92, "S": 4.01, "At": 1.86, "O": -1.35}, "charges_of_unlike_sites_e": {"O1": -1.41, "O2": -1.39, "O3": -1.3}, "mean_basin_volumes_Å3": {"Rb": 26.1, "S": 3.8, "At": 28.6, "O": 17.4}}, "ground_state": {"method": "r²SCAN", "program": "our DFT code", "energy_above_hull_meV_per_atom": 0, "magnetic_order": "none"}, "notes_on_the_results": {"notes": ["The basins leave out 6% of the cell, where the density is under 0.001 electrons per bohr³."]}, "run_times": {"this_property": ["Our DFT code, r²SCAN single point with Bader charges (12 atoms, 192 k-points): 19 s on 4 vCPUs (AMD EPYC)."]}}